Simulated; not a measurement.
{"material": "I4₁/amd BaCu₂O₂(001) on Fm-3m CaS(100)", "family": "junctions of semiconductors and insulators", "design": {"substrate": "CaS", "film": "BaCu2O2", "fit": 1}, "method": "One abrupt interface between two stoichiometric slabs in vacuum, at 0 K, with the film strained to the substrate. Indices are on the axes of each space group's standard setting. Each crystal was relaxed beforehand in r²SCAN+rVV10 in VASP. The learned potential PET-MAD ranked its faces and endings, and with D3 chose the arrangement, and but for magnetic metals and some other magnets set the film's thinning and inner displacements and each slab's far face, which DFT holds as they are. r²SCAN+rVV10 in our DFT code (PAW, 480 eV, dipole correction) relaxed up to 6 Å on each side of the interface, and the same atoms of each slab alone, for up to three pairs of endings. The values are those of the pair with the highest work of separation less the cost of its two cuts, which is the potential's less what the bare slabs gain in DFT. Band edges are those of the unstrained bulk crystals in HSE06, plus any spin–orbit shift from r²SCAN in VASP, lined up by the atoms' potentials in each slab's middle, and followed to the interface along any field there.", "check_against_measurements": {"summary": "The valence offsets were compared with published measurements on 103 pairs, whatever face was measured, and the conduction offsets on 40, many of them derived from measured gaps. They were 0.91 and 0.93 eV off (root mean square). Half of the valence offsets were within 0.38 eV, but 19 missed by over 1 eV, and the worst by 3.9 eV. Sorted afterwards, those with a face that is said to be made neutral by a partly filled plane, or with a warning of a field, did no better than predicting no change, and those with a gap of over 6 eV were about 1.2 eV off. The work and the dipole are unchecked. About a fifth of the library was added after this comparison: most of its magnets, ordered alloys and semimetals, every crystal of over 24 atoms, and those with Pr, Nd or a noble gas.", "properties": {"valence offset": {"bar": "missed, with a mean error in a change of 0.92 eV, against a bar of 0.35 and 1.76 for predicting no change", "least_change_taken_as_resolved": "0.95 eV"}, "conduction offset": {"bar": "missed, with a mean error in a change of 0.70 eV, against a bar of 0.35 and 1.42 for predicting no change", "least_change_taken_as_resolved": "0.95 eV"}}}, "known_limit": "Our DFT code often warns that a k-mesh, which is shifted off Γ, lacks the crystal's symmetry. For 107 bulk crystals with that warning, the HSE06 gaps were within 0.1 eV of VASP's. Its effect on the slabs is untested.", "warnings": ["Nothing tests how far the two crystals would react in time, or whether this interface could be grown. Other faces, endings or oxygen contents can give very different values."], "caution": "Some of these results are doubtful; see the notes after them.", "substrate": {"formula": "CaS", "space_group": "Fm-3m", "lattice_lengths_A": [5.684, 5.684, 5.684], "face": "(100)", "cells_in_the_ending": 1, "outer_planes_before_relaxing": "CaS, CaS at 2.8 Å", "on_the_relaxed_bare_face": "each element's outermost atom lies at a depth of 0.0 Å for S and 0.1 Å for Ca", "hse06_gap_eV": 3.4, "r2scan_rvv10_gap_without_spin_orbit_coupling_eV": 2.75, "spin_orbit_coupling_included": false, "bare_ionisation_energy_eV": 5.45, "bare_electron_affinity_eV": 2.06}, "film": {"formula": "BaCu2O2", "space_group": "I4_1/amd", "lattice_lengths_A": [5.693, 5.693, 10.027], "face": "(001)", "cells_in_the_ending": 1, "outer_planes_before_relaxing": "Cu, BaO₂ at 1.3 Å, Cu₂ at 2.5 Å (the cut goes through a plane of Cu₂, and leaves it partly filled, with Cu)", "on_the_relaxed_bare_face": "each element's outermost atom lies at a depth of 0.0 Å for Ba, 0.0 Å for O and 0.0 Å for Cu", "note": "The lattice lengths are the unstrained crystal's, and the bare levels the strained film's.", "hse06_gap_eV": 2.58, "r2scan_rvv10_gap_without_spin_orbit_coupling_eV": 1.58, "spin_orbit_coupling_included": true, "bare_ionisation_energy_eV": 4.18, "bare_electron_affinity_eV": 1.59}, "fit": "1 cell of BaCu₂O₂(001) on 2 of CaS(100), with [010] along [001], in 32.3 Å² and 68 atoms; the film is strained by −0.1% and −0.1% in the plane and +0.3% along its normal", "values": {"valence_offset_eV": 0.06, "conduction_offset_eV": -0.75, "work_of_separation_J_per_m2": 1.45, "shortest_distance_across_A": 2.18, "interface_dipole_eV": -1.22, "alignment": "between types I and II, as the two valence edges are nearly level"}, "standard_errors": {}, "definitions": {"valence_offset_eV": "The film's valence edge less the substrate's.", "conduction_offset_eV": "The film's conduction edge less the substrate's.", "work_of_separation_J_per_m2": "The energy to part the interface into two relaxed slabs, with the film still strained.", "shortest_distance_across_A": "The shortest distance between an atom of the substrate and one of the film.", "interface_dipole_eV": "How far joining raises the film's levels against the substrate's, from where a common vacuum level puts them."}, "search": ["the learned potential PET-MAD, with D3's dispersion, relaxed 32 placings, and has a work of separation of 1.48 J/m² for this one", "CaS ends, before relaxing and in one cell of its face, in CaS, CaS at 2.8 Å", "BaCu₂O₂ ends, before relaxing and in one cell of its face, in Cu, BaO₂ at 1.3 Å, Cu₂ at 2.5 Å (the cut goes through a plane of Cu₂, and leaves it partly filled, with Cu)"], "other_endings": [], "bonding": "shortest distance across 2.18 Å (Cu–S, the film's atom first); contacts within 1.17 times their covalent radii and 0.7 Å of both atoms' shortest: Cu–S 3.1 per nm² at 2.18 Å, O–Ca 6.2 per nm² at 2.40–2.51 Å, Cu–Ca 3.1 per nm² at 2.82 Å, Ba–S 3.1 per nm² at 2.93 Å", "structure": {"cell_A": [[4.019, 4.019, 0.0], [-4.019, 4.019, 0.0], [0.0, 0.0, 51.2]], "symbols": "Ca S Ca S Ca S Ca S Ca S Ca S Ca S Ca S Ca S Ca S Ca S Ca S Ca S Ca S Cu O Ba O Cu Cu O Ba O Cu Cu O Ba O Cu Cu O Ba O Cu Cu O Ba O Cu Cu O Ba O Cu Cu O Ba O Cu Cu O Ba O Cu", "substrate_atoms": 28, "positions_from_the_learned_potential_A": [[-4.02, 4.02, 6.95], [-2.01, 6.03, 6.87], [-2.01, 6.03, 9.71], [0.0, 8.04, 9.74], [0.0, 0.0, 12.57], [2.01, 2.01, 12.57], [2.01, 2.01, 15.41], [0.0, 0.0, 15.41], [0.0, 0.0, 18.25], [-2.01, 6.03, 18.25], [2.01, 2.01, 21.04], [0.0, 0.01, 21.12], [0.03, 0.03, 24.07], [2.03, 2.03, 23.77], [0.0, 4.02, 6.95], [-2.01, 2.01, 6.87], [-2.01, 2.01, 9.71], [0.0, 4.02, 9.74], [-0.0, 4.02, 12.57], [-2.01, 2.01, 12.57], [2.01, 6.03, 15.41], [-0.0, 4.02, 15.41], [-0.0, 4.02, 18.25], [-2.01, 2.01, 18.25], [2.0, 6.02, 21.09], [-0.0, 4.02, 21.09], [-0.03, 3.99, 24.0], [-1.97, 2.05, 23.95], [-0.59, 3.4, 44.26], [-1.86, 2.13, 44.29], [-3.94, 4.07, 44.33], [-1.84, 6.17, 43.91], [-0.89, 5.21, 42.71], [1.22, 3.11, 42.71], [0.21, 4.2, 41.64], [-1.87, 2.12, 41.69], [-3.88, 4.13, 41.61], [-0.89, 7.12, 40.46], [-2.87, 5.14, 40.45], [-1.88, 6.13, 39.24], [0.13, 4.12, 39.14], [-1.87, 2.11, 39.04], [-0.87, 1.11, 37.88], [-2.88, 3.12, 37.89], [-3.88, 4.12, 36.73], [-1.87, 6.13, 36.63], [0.13, 4.12, 36.52], [-0.87, 3.12, 35.37], [1.14, 5.13, 35.37], [-1.88, 2.12, 34.21], [-3.89, 4.12, 34.11], [-1.87, 6.13, 34.01], [-0.87, 5.13, 32.85], [1.14, 3.12, 32.85], [0.14, 4.12, 31.7], [-1.87, 2.11, 31.6], [-3.88, 4.12, 31.49], [-0.88, 7.13, 30.39], [-2.87, 5.15, 30.4], [-1.88, 6.14, 29.26], [0.13, 4.13, 29.02], [-1.86, 2.15, 28.9], [-0.9, 1.1, 27.74], [-2.91, 3.11, 27.74], [-3.92, 4.1, 26.55], [-1.93, 6.08, 26.71], [0.12, 4.17, 26.42], [1.41, 5.43, 25.92]], "relaxed_positions_A": [[-4.02, 4.02, 6.95], [-2.01, 6.03, 6.87], [-2.01, 6.03, 9.71], [0.0, 8.04, 9.74], [0.0, 0.0, 12.57], [2.01, 2.01, 12.57], [2.01, 2.01, 15.41], [0.0, 0.0, 15.41], [0.0, 0.0, 18.25], [-2.01, 6.03, 18.25], [2.01, 2.01, 21.04], [0.0, 0.0, 21.12], [0.03, 0.03, 24.06], [2.03, 2.03, 23.77], [0.0, 4.02, 6.95], [-2.01, 2.01, 6.87], [-2.01, 2.01, 9.71], [0.0, 4.02, 9.74], [0.0, 4.02, 12.57], [-2.01, 2.01, 12.57], [2.01, 6.03, 15.41], [0.0, 4.02, 15.41], [0.0, 4.02, 18.25], [-2.01, 2.01, 18.25], [2.0, 6.02, 21.09], [-0.01, 4.01, 21.09], [-0.02, 3.99, 24.0], [-1.98, 2.04, 23.96], [-0.59, 3.41, 44.26], [-1.86, 2.13, 44.29], [-3.94, 4.08, 44.33], [-1.84, 6.18, 43.91], [-0.89, 5.22, 42.71], [1.22, 3.12, 42.71], [0.2, 4.21, 41.64], [-1.88, 2.13, 41.68], [-3.88, 4.14, 41.61], [-0.89, 7.13, 40.46], [-2.87, 5.15, 40.44], [-1.88, 6.14, 39.24], [0.13, 4.13, 39.14], [-1.88, 2.12, 39.04], [-0.87, 1.12, 37.88], [-2.88, 3.13, 37.88], [-3.89, 4.13, 36.73], [-1.88, 6.14, 36.62], [0.13, 4.13, 36.52], [-0.87, 3.13, 35.37], [1.14, 5.14, 35.37], [-1.88, 2.12, 34.21], [-3.89, 4.13, 34.11], [-1.88, 6.14, 34.01], [-0.87, 5.14, 32.85], [1.14, 3.13, 32.85], [0.13, 4.13, 31.7], [-1.88, 2.12, 31.59], [-3.89, 4.13, 31.49], [-0.88, 7.14, 30.39], [-2.88, 5.15, 30.39], [-1.88, 6.15, 29.26], [0.13, 4.14, 29.02], [-1.85, 2.16, 28.91], [-0.9, 1.1, 27.75], [-2.91, 3.12, 27.75], [-3.94, 4.1, 26.57], [-1.94, 6.08, 26.7], [0.13, 4.16, 26.4], [1.42, 5.43, 25.95]], "largest_force_eV_per_A": 0.032}, "notes_on_the_results": {"warnings": ["BaCu₂O₂'s bare levels, and so the dipole, are those of its partly filled plane, and may be far from a real surface's. So may the line-up, where the crystals hardly bond.", "Alone, the slab of BaCu₂O₂ has rearranged, moving an atom of Cu by 1.2 Å, much as in the joined cell. Its bare levels are that slab's, and the work is measured against it."]}, "run_times": ["structure search with the learned potential PET-MAD and D3 (68 atoms): 123 s on 16 vCPUs (AMD EPYC).", "r²SCAN+rVV10 potentials and edges of a bulk crystal in our DFT code, 2 runs (2 to 10 atoms): 4 to 6 s each on 16 vCPUs (AMD EPYC).", "HSE06 band edges of a bulk crystal in our DFT code, 2 runs (2 to 10 atoms): 7 to 10 s each on 16 vCPUs (AMD EPYC, Intel Xeon).", "r²SCAN+rVV10 relaxation of a slab in our DFT code, 3 runs (28 to 68 atoms): 27 to 249 s each on 16 vCPUs (AMD EPYC, Intel Xeon).", "r²SCAN+rVV10 single point of a slab in our DFT code, 3 runs (28 to 68 atoms): 9 to 59 s each on 16 vCPUs (AMD EPYC)."]}